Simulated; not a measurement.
{"formula": "YPtB4", "space_group": "I4/mmm", "property": "orbital make-up of the electronic states", "method": {"name": "r²SCAN, with Löwdin's projections of the states", "program": "our DFT code", "known_error": "In our tests on 61 crystals, our DFT code and VASP agreed within 0.05 eV on a centre and 1 point on a share nine times in ten, but another choice of orbitals often changes a share by 10 to 60% of itself, and typically moves a centre by 0.1 eV, or by 0.3 for an early metal's d and 0.7 for a metal's p."}, "notes": ["Our DFT code projects the states on free atoms' orbitals, made orthogonal by Löwdin's method, and our own script averages over energy, so counts and shares are approximate.", "A shell's centre is the mean energy of the middle 80% of its filled states, over all its element's atoms, and its marks are the means around their 10% and 90% points. Its count includes its share of the bonds, so a formally empty shell has one too.", "Energies are from the Fermi level, and states are counted down to −12 eV, or −17 for Y 4d and B 2p. A shell may have gaps between its marks, so its centre is a mean and needn't be a level. Weight in a distant band can pull a mark far out, and the centre too.", "Densities of states are of both spins, and are converged to about 5%, except beside narrow peaks and in dips. Those at the Fermi level are averaged over about 0.1 eV, so beside a steep edge they take in its tail.", "The rest of the states lies in shells that aren't named, such as most elements' outer s, or in no orbital, as between the atoms. Most metals' empty p shells aren't projected on, so their neighbours' counts and shares take in part of that weight.", "The d shell of Y is wide enough to take in part of the neighbours' states, so its weight in the filled states and at the Fermi level can be too high.", "These states are calculated without spin–orbit coupling, which would split Pt 5d."], "values": {"filled_shells": {"Y 4d": {"electrons_per_atom": 1.8, "centre_eV": -4.19, "lower_mark_eV": -9.6, "upper_mark_eV": -0.6}, "Pt 5d": {"electrons_per_atom": 8.6, "centre_eV": -4.93, "lower_mark_eV": -7.5, "upper_mark_eV": -2.6}, "B 2p": {"electrons_per_atom": 2.5, "centre_eV": -5.37, "lower_mark_eV": -10.7, "upper_mark_eV": -1.8}}, "states_at_the_fermi_level_per_eV_per_atom": 0.18, "mean_states_per_eV_per_atom_in_ranges_from_the_fermi_level": {"−1.5 to 0 eV": 0.17, "−0.3 to 0 eV": 0.17, "0 to 0.3 eV": 0.23, "0 to 1.5 eV": 0.21}, "shares_at_the_fermi_level_percent": {"B 2p": 37, "Y 4d": 33, "Pt 5d": 22, "the rest": 7}, "states_at_the_fermi_level_per_eV_per_atom_of_its_element": {"Y 4d": 0.35, "Pt 5d": 0.23, "B 2p": 0.098}}, "structure": {"cell": {"a": 7.868, "c": 8.599}, "sites": [["Y", "4d", 0, 0.5, 0.25], ["Y", "4e", 0, 0, 0.2946], ["Pt", "8i", 0.2417, 0, 0], ["B", "16l", 0.2366, 0.3931, 0], ["B", "16m", 0.2399, 0.2399, 0.1533]], "relaxed_in": "r²SCAN", "starting_structure": "a guess, made by putting other elements into another crystal's structure, and relaxing or resizing it with learned potentials"}, "ground_state": {"method": "r²SCAN", "program": "our DFT code", "energy_above_hull_meV_per_atom": 0, "magnetic_order": "none"}, "notes_on_the_results": {"notes": ["Within 1.5 eV of the Fermi level the density of states, per eV and atom and averaged over about 0.1 eV, is highest (0.29) at +0.85 eV. Within 1.5 eV of the Fermi level it is lowest (0.096) at the upper end of that range."]}, "run_times": {"this_property": ["Our DFT code, r²SCAN single point with density of states (24 atoms, 7×7×7 k-mesh, 12×12×12 k-mesh for the density of states): 31 s on 16 vCPUs (AMD EPYC)."]}}